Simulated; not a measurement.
{"series": "Wet etching by OH⁻, with 3 further water molecules: Ge(GeH₃)–H, with H or F on the centre", "what_changes": "the number of F groups on the centre", "about": "These values are gathered from the members' own records, and the series may have further members that aren't given here. A pair of members is compared in the methods that have both. The methods disagree on it if two put it in opposite orders, each by more than any stated margin, and it's otherwise too close to tell if one is within that margin. Signs are counted likewise. A percentage is null where the mean size is within the margin. Agreement between methods doesn't show that they're right.", "quantities": [{"quantity": "the free-energy barrier at 25 °C, in kJ/mol, as the largest rise from the separate reactants, their complex or an intermediate", "methods_and_checks": ["Each cluster is a free molecule, whose name gives the bond that breaks after a dash, or as atoms 1 and 2 of its SMILES, and one step's rate isn't a film's etch rate. The functionals' values are def2-TZVPD single points by PySCF 2.15.1, in SMD water unless another continuum is named, on B3LYP-D4's structures, which a learned potential proposed, and with B3LYP-D4's vibrations. Any CCSD(T) is Psi4 1.11's DLPNO, with MP2's correction to the basis limit and ωB97M-V's solvation. The separate reactants are the cluster alone, and the etchant with its waters, each at 1 mol/L but for water, which is pure. Every method's barrier is along the path whose top is the lowest found by ωB97M-V, though it may start from a minimum beside that path, and every method's highest free energy is on that same path, which needn't be the lowest by the other methods. These calculations missed their check against measurements. ωB97M-V's barriers are 13 kJ/mol (17%) off on average for molecules in water, and order 49 of 53 clearly different pairs rightly, but its differences are about as far off as the measured ones are large. Against films' etch rates it's 27 kJ/mol (30%) off for Si, Ge and their compounds, and 44 (54%) too low for metals' oxides. It orders only 24 of 35 clear pairs of films rightly, and wrongly makes nitride faster than silica in dilute HF, and Ge slower than Si in H₂O₂.", "Water's own path also runs in such a bath, so a barrier above water's doesn't mean that this etchant slows the step."], "members": [{"member": "GeH₂(GeH₃)–H", "note": "Direct. Its record lists a doubt.", "ωB97M-V": 124.3, "PBE0-D3(BJ)": 130.5, "r²SCAN-D4": 126.9, "LC-ωPBE-D3(BJ)": 132.3, "CCSD(T)": 138.6, "ωB97M-V in C-PCM": 121.9}, {"member": "GeH(GeH₃)F–H", "note": "Associative. Its record lists a doubt.", "ωB97M-V": 97.3, "PBE0-D3(BJ)": 94.3, "r²SCAN-D4": 89.9, "LC-ωPBE-D3(BJ)": 102.7, "ωB97M-V in C-PCM": 99.4}], "agreement": {"margin": 4.0, "all methods": {"on_each_member's_sign": {"agree": 2, "disagree": 0}, "on_each_pair's_order": {"agree": 1, "disagree": 0}}, "PBE0-D3(BJ) against ωB97M-V": {"on_each_member's_sign": {"agree": 2, "disagree": 0}, "on_each_pair's_order": {"agree": 1, "disagree": 0}, "mean_difference": 1.6, "mean_absolute_difference_as_percent_of_the_mean_size": 4.2, "mean_absolute_difference_in_changes_between_members_as_percent_of_their_mean_size": 34.1}, "r²SCAN-D4 against ωB97M-V": {"on_each_member's_sign": {"agree": 2, "disagree": 0}, "on_each_pair's_order": {"agree": 1, "disagree": 0}, "mean_difference": -2.4, "mean_absolute_difference_as_percent_of_the_mean_size": 4.5, "mean_absolute_difference_in_changes_between_members_as_percent_of_their_mean_size": 37.0}, "LC-ωPBE-D3(BJ) against ωB97M-V": {"on_each_member's_sign": {"agree": 2, "disagree": 0}, "on_each_pair's_order": {"agree": 1, "disagree": 0}, "mean_difference": 6.7, "mean_absolute_difference_as_percent_of_the_mean_size": 6.0, "mean_absolute_difference_in_changes_between_members_as_percent_of_their_mean_size": 9.6}, "ωB97M-V in C-PCM against ωB97M-V": {"on_each_member's_sign": {"agree": 2, "disagree": 0}, "on_each_pair's_order": {"agree": 1, "disagree": 0}, "mean_difference": -0.15, "mean_absolute_difference_as_percent_of_the_mean_size": 2.0, "mean_absolute_difference_in_changes_between_members_as_percent_of_their_mean_size": 16.7}}}, {"quantity": "the path's highest free energy above the separate reactants at 25 °C, in kJ/mol", "methods_and_checks": ["Each cluster is a free molecule, whose name gives the bond that breaks after a dash, or as atoms 1 and 2 of its SMILES, and one step's rate isn't a film's etch rate. The functionals' values are def2-TZVPD single points by PySCF 2.15.1, in SMD water unless another continuum is named, on B3LYP-D4's structures, which a learned potential proposed, and with B3LYP-D4's vibrations. Any CCSD(T) is Psi4 1.11's DLPNO, with MP2's correction to the basis limit and ωB97M-V's solvation. The separate reactants are the cluster alone, and the etchant with its waters, each at 1 mol/L but for water, which is pure. Every method's barrier is along the path whose top is the lowest found by ωB97M-V, though it may start from a minimum beside that path, and every method's highest free energy is on that same path, which needn't be the lowest by the other methods. These calculations missed their check against measurements. ωB97M-V's barriers are 13 kJ/mol (17%) off on average for molecules in water, and order 49 of 53 clearly different pairs rightly, but its differences are about as far off as the measured ones are large. Against films' etch rates it's 27 kJ/mol (30%) off for Si, Ge and their compounds, and 44 (54%) too low for metals' oxides. It orders only 24 of 35 clear pairs of films rightly, and wrongly makes nitride faster than silica in dilute HF, and Ge slower than Si in H₂O₂.", "Water's own path also runs in such a bath, so a barrier above water's doesn't mean that this etchant slows the step."], "members": [{"member": "GeH₂(GeH₃)–H", "ωB97M-V": 124.3, "PBE0-D3(BJ)": 130.5, "r²SCAN-D4": 126.9, "LC-ωPBE-D3(BJ)": 132.3, "CCSD(T)": 138.6, "ωB97M-V in C-PCM": 121.9}, {"member": "GeH(GeH₃)F–H", "ωB97M-V": 94.6, "PBE0-D3(BJ)": 94.3, "r²SCAN-D4": 87.7, "LC-ωPBE-D3(BJ)": 102.7, "ωB97M-V in C-PCM": 87.3}], "agreement": {"margin": 4.0, "all methods": {"on_each_member's_sign": {"agree": 2, "disagree": 0}, "on_each_pair's_order": {"agree": 1, "disagree": 0}}, "PBE0-D3(BJ) against ωB97M-V": {"on_each_member's_sign": {"agree": 2, "disagree": 0}, "on_each_pair's_order": {"agree": 1, "disagree": 0}, "mean_difference": 2.95, "mean_absolute_difference_as_percent_of_the_mean_size": 3.0, "mean_absolute_difference_in_changes_between_members_as_percent_of_their_mean_size": 21.9}, "r²SCAN-D4 against ωB97M-V": {"on_each_member's_sign": {"agree": 2, "disagree": 0}, "on_each_pair's_order": {"agree": 1, "disagree": 0}, "mean_difference": -2.15, "mean_absolute_difference_as_percent_of_the_mean_size": 4.3, "mean_absolute_difference_in_changes_between_members_as_percent_of_their_mean_size": 32.0}, "LC-ωPBE-D3(BJ) against ωB97M-V": {"on_each_member's_sign": {"agree": 2, "disagree": 0}, "on_each_pair's_order": {"agree": 1, "disagree": 0}, "mean_difference": 8.05, "mean_absolute_difference_as_percent_of_the_mean_size": 7.4, "mean_absolute_difference_in_changes_between_members_as_percent_of_their_mean_size": 0.3}, "ωB97M-V in C-PCM against ωB97M-V": {"on_each_member's_sign": {"agree": 2, "disagree": 0}, "on_each_pair's_order": {"agree": 1, "disagree": 0}, "mean_difference": -4.85, "mean_absolute_difference_as_percent_of_the_mean_size": 4.4, "mean_absolute_difference_in_changes_between_members_as_percent_of_their_mean_size": 16.5}}}]}